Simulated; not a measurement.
{"formula": "Sc2NbMn5B2", "space_group": "P4/mbm", "property": "magnetic ground state among collinear orders", "method": {"name": "r²SCAN", "program": "dft", "known_error": "On metals of V to Ni other than oxides and halides in our tests, it told rightly whether a magnet has a net moment or is an antiferromagnet in 82 of 96, made strong magnets' net moments 14% too large on average, and gave moments to 13 of 22 that have no magnetic order. Its competing phases and elements may have used any of our builds. Put on one zero, their energies agreed within 0.13 meV per atom in nine of ten, but about one magnetic run in fifty ended in another state."}, "notes": ["The moments are spins alone, and a site's is that within a sphere whose radius is about 0.4 of its atom's shortest bond.", "A label such as Mn1 counts that element's sites, in the structure's order.", "Moments that are too large can reverse the polarisation's sign, as they do in iron.", "In our tests r²SCAN made most magnetic metals' net moments too large, a few by over half. A weak moment can be several times too large, and even a large one may not be real."], "caution": "Some of these results are doubtful; see the notes after them.", "structure": {"cell": {"a": 9.193, "c": 3.123}, "sites": [["Sc", "4g", 0.1758, 0.6758, 0], ["Nb", "2a", 0, 0, 0], ["Mn", "2c", 0, 0.5, 0.5], ["Mn", "8j", 0.0687, 0.2241, 0.5], ["B", "4g", 0.3825, 0.8825, 0]], "relaxed_in": "r²SCAN", "starting_structure": "a guess, made by putting other elements into a known structure and scaling its cell"}, "values": {"magnetic_order": "ferrimagnetic", "kind_of_order_is_decided_in_this_method": true, "net_moment_μB_per_formula_unit": 9.94, "magnetisation_T": 0.88, "site_moments_μB": {"Sc": -0.34, "Nb": -0.93, "Mn1": 2.28, "Mn2": 2.53, "B": -0.25}, "spin_polarisation_at_fermi_level_percent": -32, "list_of_orders": [{"order": "the ground state's order (spins opposed in none of the Mn1–Mn2 pairs at 2.61 Å, all of the Mn2–Nb pairs at 2.66 Å and none of the Mn1–Mn2 pairs at 4.47 Å)", "energy_meV_per_magnetic_atom": 0}, {"order": "spins opposed in half of the Mn1–Mn2 pairs at 2.61 Å, all of the Mn2–Nb pairs at 2.66 Å and half of the Mn1–Mn2 pairs at 4.47 Å", "energy_meV_per_magnetic_atom": 43}, {"order": "spins opposed in all of the Mn1–Mn2 pairs at 2.61 Å, all of the Mn2–Nb pairs at 2.66 Å and all of the Mn1–Mn2 pairs at 4.47 Å", "energy_meV_per_magnetic_atom": 80}]}, "ground_state": {"method": "r²SCAN", "program": "dft", "energy_above_hull_meV_per_atom": 140}, "notes_on_the_results": {"notes": ["By their coarse meshes of k-points, the list's energies can be several meV off.", "The polarisation is averaged over about 0.1 eV, and is negative since it favours the minority spin.", "This is the lowest state found from 65 collinear starts. The list's distances and energies, per Mn, are from rougher runs with fewer k-points, on the structure relaxed from parallel spins. Some spins of a parallel start turned over by themselves, so there is no relaxed parallel state to compare with. The list leaves out further states, from +88 up."]}}